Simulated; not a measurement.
{"formula": "Sc5InGe2", "space_group": "I4/mcm", "property": "orbital make-up of the electronic states", "method": {"name": "r²SCAN, with Löwdin's projections of the states", "program": "our DFT code", "known_error": "In our tests on 61 crystals, our DFT code and VASP agreed within 0.05 eV on a centre and 1 point on a share nine times in ten, but another choice of orbitals often changes a share by 10 to 60% of itself, and typically moves a centre by 0.1 eV, or by 0.3 for an early metal's d and 0.7 for a metal's p."}, "notes": ["Our DFT code projects the states on free atoms' orbitals, made orthogonal by Löwdin's method, and our own script averages over energy, so counts and shares are approximate.", "A shell's centre is the mean energy of the middle 80% of its filled states, over all its element's atoms, and its marks are the means around their 10% and 90% points. Its count includes its share of the bonds, so a formally empty shell has one too.", "Energies are from the Fermi level, and states are counted down to −17 eV. A shell may have gaps between its marks, so its centre is a mean and needn't be a level. Weight in a distant band can pull a mark far out, and the centre too.", "Densities of states are of both spins, and are converged to about 5%, except beside narrow peaks and in dips. Those at the Fermi level are averaged over about 0.1 eV, so beside a steep edge they take in its tail.", "The rest of the states lies in shells that aren't named, such as most elements' outer s, or in no orbital, as between the atoms. Most metals' empty p shells aren't projected on, so their neighbours' counts and shares take in part of that weight.", "The d shell of Sc is wide enough to take in part of the neighbours' states, so its weight in the filled states and at the Fermi level can be too high.", "These states are calculated without spin–orbit coupling, which would split In 5p."], "structure": {"cell": {"a": 7.34, "c": 12.795}, "sites": [["Sc", "4c", 0, 0, 0], ["Sc", "16l", 0.1573, 0.6573, 0.1415], ["In", "4a", 0, 0, 0.25], ["Ge", "8h", 0.3544, 0.8544, 0]], "relaxed_in": "r²SCAN", "starting_structure": "a guess, made by putting other elements into a known structure and scaling its cell"}, "values": {"filled_shells": {"Sc 3d": {"electrons_per_atom": 1.8, "centre_eV": -1.57, "lower_mark_eV": -5.1, "upper_mark_eV": -0.2}, "In 5s": {"electrons_per_atom": 1.3, "centre_eV": -5.87, "lower_mark_eV": -6.4, "upper_mark_eV": -3.6}, "In 5p": {"electrons_per_atom": 3.0, "centre_eV": -1.67, "lower_mark_eV": -3.7, "upper_mark_eV": -0.6}, "Ge 4s": {"electrons_per_atom": 1.4, "centre_eV": -8.77, "lower_mark_eV": -9.8, "upper_mark_eV": -6.1}, "Ge 4p": {"electrons_per_atom": 3.3, "centre_eV": -2.57, "lower_mark_eV": -4.3, "upper_mark_eV": -0.9}}, "states_at_the_fermi_level_per_eV_per_atom": 0.5, "mean_states_per_eV_per_atom_in_ranges_from_the_fermi_level": {"−1.5 to 0 eV": 0.71, "−0.3 to 0 eV": 0.69, "0 to 0.3 eV": 0.75, "0 to 1.5 eV": 0.89}, "shares_at_the_fermi_level_percent": {"Sc 3d": 77, "Ge 4p": 6, "In 5p": 4, "Ge 4s": 1, "the rest": 12}, "states_at_the_fermi_level_per_eV_per_atom_of_its_element": {"Sc 3d": 0.61, "In 5s": 0.002, "In 5p": 0.15, "Ge 4s": 0.013, "Ge 4p": 0.12}}, "ground_state": {"method": "r²SCAN", "program": "our DFT code", "energy_above_hull_meV_per_atom": 43, "magnetic_order": "none"}, "notes_on_the_results": {"notes": ["Within 1.5 eV of the Fermi level the density of states, per eV and atom and averaged over about 0.1 eV, is highest (1.57) at +0.40 eV. It stays above half of that from +0.18 to +0.97 eV. Within 1.5 eV of the Fermi level it is lowest (0.31) at −0.50 eV."]}, "run_times": {"this_property": ["Our DFT code, r²SCAN single point with density of states (16 atoms, 6×6×6 k-mesh, 11×11×11 k-mesh for the density of states): 54 s on 16 vCPUs (Intel Xeon)."]}}